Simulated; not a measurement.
{"material": "Fm-3m VN(100) on F-43m BeTe(100)", "family": "metals on semiconductors and insulators", "design": {"substrate": "BeTe", "film": "VN", "fit": 1}, "method": "One abrupt interface between two stoichiometric slabs in vacuum, at 0 K, with the film strained to the substrate. Each crystal was relaxed beforehand in r²SCAN+rVV10 in VASP. The learned potential PET-MAD ranked its faces and endings, and with D3 chose the arrangement, and but for a ferromagnet set the film's thinning and inner displacements and each slab's far face, which DFT holds as they are. r²SCAN+rVV10 in our DFT code (PAW, 480 eV, dipole correction) relaxed up to 6 Å on each side of the interface, and the same atoms of each slab alone, for up to three pairs of endings. The values are those of the pair with the highest work of separation less what its two cuts cost in the potential. Band edges are those of the unstrained bulk crystals in HSE06, plus any spin–orbit shift from r²SCAN in VASP, lined up by the atoms' potentials in each slab's middle, and followed to the interface along any field there.", "check_against_measurements": {"summary": "The barriers were compared with published measurements on 249 pairs, whatever face was measured and with a pair's two barriers related by its measured gap, and were 0.45 eV off for electrons and 0.53 for holes (root mean square), with the largest misses on wide gaps. Their differences between two substrates under one metal beat predicting none, though for electrons only narrowly without the gaps of over 5 eV, but those between two metals on one substrate didn't: they were 0.44 eV off against 0.38, though 70% of those measured at 0.2 eV or more had the right sign. The works were compared with those of 62 pairs, mostly from liquid drops on ceramics or glass and then raised by 28% (the median by which the solid metals' calculated surface energies exceed their liquids' measured surface tensions), and were 0.76 J/m² too high on average, most of all on nitrides, SiC and diamond, and their differences were worse than predicting none (1.04 against 0.54 J/m²). The dipole is unchecked. Where two metals' barriers were calculated to differ by 0.65 eV or more, the measured difference was typically a third of that, so a ranking of metals is the calculation's, and may not hold in real contacts. The 25 electron barriers that were calculated at 0.6 eV or less, with 1.5 eV or more for holes, were 0.5 eV too low on average. About a fifth of the library was added after this comparison: most of its magnets, ordered alloys and semimetals, every crystal of over 24 atoms, and those with Pr, Nd or a noble gas. Eleven electron barriers with those metals, seven of them Cr's, were then 0.77 eV off, or 0.43 without Cr on BN, which was 2.2 eV too low. Three more were stopped unfinished.", "properties": {"electron barrier": {"bar": "missed, with an error in a change of substrate of 0.63 eV, against a bar of 0.40 and 1.31 for predicting no change", "least_change_taken_as_resolved": "0.65 eV"}, "hole barrier": {"bar": "missed, with an error in a change of substrate of 0.80 eV, against a bar of 0.40 and 1.71 for predicting no change", "least_change_taken_as_resolved": "0.8 eV"}}, "failed": {"a barrier's change between two metals on one substrate": "an error of 0.44 eV, against a bar of 0.40 and 0.38 for predicting no change", "work of separation": "an error in a change of 1.04 J/m², against a bar of 0.45 and 0.54 for predicting no change"}}, "known_limit": "Against measurements of liquid metals on crystals with a gap, this method's works of separation did worse than predicting no change. They are those of ideal, clean faces, and can be many times the measured ones, above all on diamond, SiC and nitrides. Where a line on other endings gives only their values, their warnings weren't printed. Such an ending may have a field, charge in its bands, next to no gap or rearranged atoms, as about half of those in a test of junctions did. Our DFT code often warns that a k-mesh, which is shifted off Γ, lacks the crystal's symmetry. For 107 bulk crystals with that warning, the HSE06 gaps were within 0.1 eV of VASP's. Its effect on the slabs is untested.", "warnings": ["BeTe's bare levels, and so the dipole, are those of its partly filled plane, and may be far from a real surface's.", "Nothing tests whether the two crystals would react, or whether this interface could be grown. Other faces, endings or oxygen contents can give very different values."], "substrate": {"formula": "BeTe", "space_group": "F-43m", "lattice_lengths_A": [5.645, 5.645, 5.645], "face": "(100)", "cells_in_the_ending": 2, "outer_planes_before_relaxing": "Be, Te₂ at 1.4 Å, Be₂ at 2.8 Å", "hse06_gap_eV": 2.38, "spin_orbit_coupling_included": true, "bare_ionisation_energy_eV": 5.87, "bare_electron_affinity_eV": 3.48}, "film": {"formula": "VN", "space_group": "Fm-3m", "lattice_lengths_A": [4.099, 4.099, 4.099], "face": "(100)", "cells_in_the_ending": 1, "outer_planes_before_relaxing": "VN, VN at 2.0 Å", "bare_work_function_eV": 3.81}, "fit": "4 cells of VN(100) on 2 of BeTe(100), with [01-1] along [001], in 31.9 Å² and 76 atoms; the film is strained by −2.6% and −2.6% in the plane and +1.8% along its normal", "values": {"electron_barrier_eV": 1.95, "hole_barrier_eV": 0.43, "work_of_separation_J_per_m2": 1.31, "shortest_distance_across_A": 1.61, "interface_dipole_eV": -1.62}, "standard_errors": {}, "definitions": {"electron_barrier_eV": "The substrate's conduction edge less the Fermi level.", "hole_barrier_eV": "The Fermi level less the substrate's valence edge.", "work_of_separation_J_per_m2": "The energy to part the interface into two relaxed slabs, with the film still strained.", "shortest_distance_across_A": "The shortest distance between an atom of the substrate and one of the film.", "interface_dipole_eV": "How far joining raises the film's levels against the substrate's, from where a common vacuum level puts them."}, "search": ["the learned potential PET-MAD, with D3's dispersion, relaxed 32 placings of 2 pairs of endings, and has a work of separation of 1.50 J/m² for this one", "BeTe(100) is made neutral by a partly filled outer plane, and ends, before relaxing and in 2 cells of its face, in Be, Te₂ at 1.4 Å, Be₂ at 2.8 Å", "VN ends, before relaxing and in one cell of its face, in VN, VN at 2.0 Å"], "other_endings": ["in the same DFT with BeTe ending in Te, Be₂ at 1.4 Å, Te₂ at 2.8 Å, which ranks 1.03 J/m² behind: electron barrier 0.75 eV, hole barrier 1.64 eV, dipole −0.95 eV and work of separation 0.34 J/m²"], "bonding": "shortest distance across 1.61 Å (N–Be, the film's atom first); contacts within 1.17 times their covalent radii and 0.7 Å of both atoms' shortest: N–Be 3.1 per nm² at 1.61 Å, V–Te 6.3 per nm² at 2.96 Å", "structure": {"cell_A": [[3.992, 3.992, 0.0], [-3.992, 3.992, 0.0], [0.0, 0.0, 44.8]], "symbols": "Be Te Te Be Be Te Te Be Be Te Te Be Be Te Te Be Be Te Te Be Be Te Te Be Be Te Te Be V N V N V N V N V N V N V N V N V N V N V N V N V N V N V N V N V N V N V N V N V N V N V N V N", "substrate_atoms": 28, "positions_from_the_learned_potential_A": [[-1.92, 5.99, 7.45], [-1.99, 3.79, 7.2], [2.0, 4.19, 7.2], [0.0, 0.01, 8.67], [0.0, 3.98, 8.67], [-0.01, 5.99, 10.12], [0.01, 2.0, 10.13], [2.0, 2.0, 11.52], [-2.0, 2.0, 11.52], [-2.0, 3.99, 12.93], [2.0, 3.99, 12.93], [0.0, 0.0, 14.35], [-0.0, 3.99, 14.35], [-0.0, 5.99, 15.76], [-0.0, 2.0, 15.76], [2.0, 2.0, 17.17], [-2.0, 2.0, 17.17], [-2.0, 3.99, 18.58], [2.0, 3.99, 18.58], [-0.0, 0.0, 19.98], [0.0, 3.99, 19.98], [0.0, 5.98, 21.39], [0.0, 2.0, 21.38], [2.0, 2.0, 22.79], [-1.99, 1.99, 22.8], [-2.08, 3.99, 24.18], [2.08, 3.99, 24.19], [-0.0, 4.0, 25.31], [-0.02, 0.13, 37.32], [-0.02, 2.13, 37.6], [1.98, 4.11, 35.52], [-0.02, 0.12, 35.36], [-0.02, 0.13, 33.31], [1.97, 4.12, 33.31], [1.87, 3.99, 31.35], [3.91, 3.99, 31.2], [3.88, 4.0, 29.06], [1.91, 4.01, 29.19], [2.09, 4.0, 27.12], [0.0, 0.01, 27.0], [1.97, 2.13, 37.32], [1.97, 4.12, 37.6], [-0.02, 2.12, 35.52], [1.98, 2.12, 35.36], [1.97, 2.12, 33.31], [-0.02, 2.12, 33.31], [0.07, 1.98, 31.37], [-1.97, 6.0, 31.2], [-1.95, 6.02, 29.03], [0.02, 2.01, 29.21], [-0.01, 1.93, 27.26], [1.99, 2.01, 27.02], [-2.02, 2.13, 37.32], [-2.02, 4.12, 37.6], [-0.02, 6.11, 35.52], [-2.02, 2.12, 35.36], [-2.02, 2.12, 33.31], [-0.02, 6.11, 33.31], [0.07, 5.96, 31.37], [-1.97, 2.01, 31.2], [-1.95, 2.03, 29.03], [0.02, 5.99, 29.21], [-0.01, 6.08, 27.26], [-2.0, 2.0, 27.01], [-0.02, 4.12, 37.32], [-0.02, 6.12, 37.6], [-2.02, 4.11, 35.52], [-0.02, 4.11, 35.36], [-0.02, 4.12, 33.31], [-2.02, 4.12, 33.31], [-2.11, 3.99, 31.35], [-0.08, 3.99, 31.19], [-0.12, 4.0, 28.97], [-2.06, 4.01, 29.21], [-2.07, 3.99, 27.13], [-0.0, 4.0, 26.94]], "relaxed_positions_A": [[-1.92, 5.99, 7.45], [-1.99, 3.79, 7.2], [2.0, 4.19, 7.2], [0.0, 0.01, 8.67], [0.0, 3.98, 8.67], [-0.01, 5.99, 10.12], [0.01, 2.0, 10.13], [2.0, 2.0, 11.52], [-2.0, 2.0, 11.52], [-2.0, 3.99, 12.93], [2.0, 3.99, 12.93], [0.0, 0.0, 14.35], [0.0, 3.99, 14.35], [0.0, 5.99, 15.76], [0.0, 2.0, 15.76], [2.0, 2.0, 17.17], [-2.0, 2.0, 17.17], [-2.0, 3.99, 18.58], [2.0, 3.99, 18.58], [0.0, -0.0, 19.99], [0.0, 3.99, 19.98], [0.0, 5.98, 21.39], [0.0, 2.0, 21.39], [2.0, 1.99, 22.81], [-1.99, 1.99, 22.81], [-2.08, 3.99, 24.2], [2.09, 3.99, 24.2], [0.0, 3.98, 25.29], [0.0, -0.01, 37.39], [0.0, 1.99, 37.67], [2.0, 3.97, 35.58], [0.01, -0.02, 35.43], [0.0, -0.01, 33.38], [2.0, 3.98, 33.38], [1.98, 3.99, 31.42], [3.99, 3.98, 31.23], [3.99, 3.98, 29.06], [1.99, 3.98, 29.22], [2.1, 3.98, 27.16], [0.0, -0.01, 26.97], [2.0, 1.99, 37.39], [2.0, 3.98, 37.67], [0.0, 1.98, 35.58], [2.0, 1.98, 35.43], [2.0, 1.98, 33.38], [0.0, 1.98, 33.38], [0.01, 1.99, 31.43], [-1.99, 5.98, 31.24], [-1.99, 5.97, 29.04], [0.0, 1.99, 29.21], [0.0, 1.91, 27.26], [2.0, 1.99, 27.0], [-1.99, 1.99, 37.39], [-1.99, 3.98, 37.67], [0.0, 5.97, 35.58], [-1.99, 1.98, 35.43], [-1.99, 1.98, 33.38], [0.0, 5.98, 33.38], [0.01, 5.98, 31.43], [-1.99, 1.99, 31.24], [-1.99, 1.99, 29.03], [0.0, 5.97, 29.21], [0.0, 6.06, 27.26], [-1.99, 1.99, 26.99], [0.0, 3.98, 37.39], [0.0, 5.98, 37.67], [-1.99, 3.97, 35.58], [0.01, 3.97, 35.43], [0.0, 3.98, 33.38], [-1.99, 3.98, 33.38], [-1.99, 3.99, 31.42], [0.0, 3.98, 31.22], [0.0, 3.98, 28.98], [-1.99, 3.98, 29.22], [-2.09, 3.98, 27.16], [0.0, 3.98, 26.9]], "largest_force_eV_per_A": 0.063}, "run_times": ["structure search with the learned potential PET-MAD and D3 (76 atoms): 171 s on 16 vCPUs (AMD EPYC).", "r²SCAN+rVV10 potentials and edges of a bulk crystal in our DFT code (2 atoms): 4 s on 16 vCPUs (AMD EPYC).", "HSE06 band edges of a bulk crystal in our DFT code (2 atoms): 6 s on 16 vCPUs (Intel Xeon).", "r²SCAN+rVV10 relaxation of a slab in our DFT code, 5 runs (28 to 76 atoms): 33 to 631 s each on 16 vCPUs (AMD EPYC, Intel Xeon).", "r²SCAN+rVV10 single point of a slab in our DFT code, 5 runs (28 to 76 atoms): 27 to 150 s each on 16 vCPUs (AMD EPYC, Intel Xeon)."]}